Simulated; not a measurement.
{"formula": "Sr2Ni5Ge4", "space_group": "C2/m", "property": "plasma frequency and Fermi velocity", "method": {"name": "r²SCAN", "program": "The DFT code and BoltzTraP2 26.3.1", "known_error": "In our tests on 28 metals, its plasma frequencies missed the measured ones by 13% in the median and were mostly too high, most of all in the magnets Fe and FeSn, at 1.7 and 2.6 times the measured."}, "notes": ["BoltzTraP2 interpolated the bands from 6282 irreducible k-points. The sums over the Fermi surface are at 300 K, without spin–orbit coupling. The plasma frequency is Drude's, unscreened. All electrons are taken to have one mean free path λ, which isn't calculated. Correlations that make electrons heavier are left out."], "values": {"plasma_frequency_eV": 3.12, "rms_fermi_velocity_1e5_m_per_s": 3.66, "resistivity_times_mean_free_path_1e-16_ohm_m2": 20.3, "lowest_plasma_frequency_eV": 1.93, "highest_plasma_frequency_eV": 4.15, "resistivity_times_mean_free_path_along_best_axis_1e-16_ohm_m2": 12.0, "resistivity_times_mean_free_path_along_worst_axis_1e-16_ohm_m2": 45.7}, "structure": {"cell": {"a": 12.177, "b": 3.97, "c": 9.091, "beta": 118.16}, "sites": [["Sr", "4i", 0.3121, 0, 0.3501], ["Ni", "2a", 0, 0, 0], ["Ni", "4i", 0.1598, 0, 0.9129], ["Ni", "4i", 0.47, 0, 0.7933], ["Ge", "4i", 0.0343, 0, 0.3334], ["Ge", "4i", 0.3576, 0, 0.9445]], "relaxed_in": "r²SCAN", "starting_structure": "a guess, made by putting other elements into another crystal's structure, and relaxing or resizing it with learned potentials"}, "ground_state": {"method": "r²SCAN", "program": "dft", "energy_above_hull_meV_per_atom": 6, "magnetic_order": "none"}, "notes_on_the_results": {"notes": ["The plasma frequency is 4.15 eV along b, 2.87 at 2° from [10−1] and 1.93 at 21° from [101], with a root mean square of 3.12. On their own k-mesh, these sums have 0.49 states per eV and atom at the Fermi level.", "The resistivity times λ is 12.0 × 10⁻¹⁶ Ω m² along b, 23.6 at 16° from a and 45.7 at 16° from the normal to the ab plane, with a harmonic mean of 20.3."]}, "run_times": {"this_property": ["r²SCAN single point with band energies, 15 runs (11 atoms, 240 k-points): from 14 s (bands at 111 k-points) to 44 s (bands at 1,091 k-points) on 16 vCPUs (AMD EPYC), summing to 7.9 min.", "BoltzTraP2, band interpolation and Boltzmann transport, 4 runs (11 atoms, 6 bands): from 3 s (111 irreducible k-points) to 24 s (2,181 irreducible k-points) on 4 vCPUs (AMD EPYC), summing to 36 s.", "BoltzTraP2, band interpolation and Boltzmann transport (11 atoms, 6 bands, 6,282 irreducible k-points): 1.8 min on 32 vCPUs (AMD EPYC).", "Together these used 3.1 vCPU-hours."]}}